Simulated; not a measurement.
{"formula": "RaHCl3", "space_group": "P2_1/c", "property": "orbital make-up of the electronic states", "method": {"name": "r²SCAN+rVV10, with Löwdin's projections of the states", "program": "our DFT code", "known_error": "In our tests on 61 crystals, our DFT code and VASP agreed within 0.05 eV on a centre and 1 point on a share nine times in ten, but another choice of orbitals often changes a share by 10 to 60% of itself, and typically moves a centre by 0.1 eV, or by 0.3 for an early metal's d and 0.7 for a metal's p."}, "notes": ["Our DFT code projects the states on free atoms' orbitals, made orthogonal by Löwdin's method, and our own script averages over energy, so counts and shares are approximate.", "A shell's centre is the mean energy of the middle 80% of its filled states, over all its element's atoms, and its marks are the means around their 10% and 90% points. Its count includes its share of the bonds, so a formally empty shell has one too.", "Energies are from the valence-band top, and states are counted down to −12 eV, or −17 for Cl 3p. A shell may have gaps between its marks, so its centre is a mean and needn't be a level. Weight in a distant band can pull a mark far out, and the centre too.", "The shares of the highest filled and the lowest empty state are means over any states that are degenerate with them. Those within 0.3 eV can differ, since a flatter band nearby can outweigh that state.", "The empty d shell of Ra is projected on for the shares, and not for the counts.", "The d shell of Ra is wide enough to take in part of the neighbours' states, so its weight in the filled states can be too high.", "The values leave out spin–orbit coupling.", "The remaining notes are on the crystal's structure and ground state.", "Nearly all the compounds of Ra from which the hull is built are copies of like elements' compounds, so a missing competing phase is likelier than usual.", "The gap of a halide in r²SCAN+rVV10 is typically 25 to 35% too narrow, by our tests."], "caution": "Some of these results are doubtful; see the notes after them.", "values": {"filled_shells": {"H 1s": {"electrons_per_atom": 0.5, "centre_eV": -5.15, "lower_mark_eV": -5.2, "upper_mark_eV": -4.8}, "Cl 3p": {"electrons_per_atom": 5.7, "centre_eV": -1.11, "lower_mark_eV": -3.4, "upper_mark_eV": -0.2}}, "shares_within_0.3_eV_of_the_valence_band_top_percent": {"Cl 3p": 96, "Ra 6d": 2, "the rest": 2}, "shares_within_0.3_eV_of_the_conduction_band_bottom_percent": {"H 1s": 7, "Ra 6d": 6, "Cl 3p": 5, "the rest": 82}, "shares_of_the_highest_filled_state_percent": {"Cl 3p": 98, "Ra 6d": 1}, "shares_of_the_lowest_empty_state_percent": {"H 1s": 6, "Ra 6d": 5, "Cl 3p": 2, "the rest": 86}}, "structure": {"cell": {"a": 6.84, "b": 8.602, "c": 11.217, "beta": 124.33}, "sites": [["Ra", "4e", 0.1674, 0.1234, 0.2396], ["H", "4e", 0.2697, 0.5646, 0.1084], ["Cl", "4e", 0.1143, 0.1673, 0.9453], ["Cl", "4e", 0.2893, 0.6564, 0.9671], ["Cl", "4e", 0.3236, 0.5058, 0.2388]], "relaxed_in": "r²SCAN+rVV10", "starting_structure": "a guess, made by putting other elements into another crystal's structure, with its cell estimated from like compounds, by learned potentials and a fit to DFT's volumes"}, "ground_state": {"method": "r²SCAN+rVV10", "program": "our DFT code", "energy_above_hull_meV_per_atom": 43, "magnetic_order": "none"}, "notes_on_the_results": {"notes": ["The rest of the states lies in shells that aren't named, such as most elements' outer s, or in no orbital, as between the atoms. At the conduction-band bottom it is so large that the named shells are a poor description. Most metals' empty p shells aren't projected on, so their neighbours' counts and shares take in part of that weight.", "The remaining notes are on the crystal's structure and ground state.", "Started from a learned potential's guess instead, DFT relaxes the crystal into another form, with space group Cmce and 26.62 Å³ per atom, which is 15 meV per atom lower, and which the energy above the hull doesn't count."]}, "run_times": {"this_property": ["Our DFT code, r²SCAN+rVV10 single point with density of states, 2 runs (20 atoms, 36 k-points, 336-point k-mesh for the density of states): 76 to 81 s each on 16 vCPUs (Intel Xeon).", "Of these, the runs added for the analysis of the shells (methods run: r²SCAN+rVV10) used 20 vCPU-minutes.", "Of these, the runs added for the analysis of the band edges (methods run: r²SCAN+rVV10) used 22 vCPU-minutes.", "A calculation may also rest on runs that weren't added for it."]}}